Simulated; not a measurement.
{"material": "Im-3m W(110) on Fm-3m Ba₂MgWO₆(110)", "family": "metals on semiconductors and insulators", "design": {"substrate": "Ba2MgWO6", "film": "W", "fit": 1}, "method": "One abrupt interface between two stoichiometric slabs in vacuum, at 0 K, with the film strained to the substrate. Indices are on the axes of each space group's standard setting. Each crystal was relaxed beforehand in r²SCAN+rVV10 in VASP. The learned potential PET-MAD ranked its faces and endings, and with D3 chose the arrangement, and but for magnetic metals and some other magnets set the film's thinning and inner displacements and each slab's far face, which DFT holds as they are. r²SCAN+rVV10 in our DFT code (PAW, 480 eV, dipole correction) relaxed up to 6 Å on each side of the interface, and the same atoms of each slab alone, for up to three pairs of endings. The values are those of the pair with the highest work of separation less the cost of its two cuts, which is the potential's less what the bare slabs gain in DFT. Band edges are those of the unstrained bulk crystals in HSE06, plus any spin–orbit shift from r²SCAN in VASP, lined up by the atoms' potentials in each slab's middle, and followed to the interface along any field there.", "check_against_measurements": {"summary": "The barriers were compared with published measurements on 249 pairs, whatever face was measured and with a pair's two barriers related by its measured gap, and were 0.45 eV off for electrons and 0.53 for holes (root mean square), with the largest misses on wide gaps. Their differences between two substrates under one metal beat predicting none, though for electrons only narrowly without the gaps of over 5 eV, but those between two metals on one substrate didn't: they were 0.44 eV off against 0.38, though 70% of those measured at 0.2 eV or more had the right sign. The works were compared with those of 62 pairs, mostly from liquid drops on ceramics or glass and then raised by 28% (the median by which the solid metals' calculated surface energies exceed their liquids' measured surface tensions), and were 0.76 J/m² too high on average, most of all on nitrides, SiC and diamond, and their differences were worse than predicting none (1.04 against 0.54 J/m²). The dipole is unchecked. Where two metals' barriers were calculated to differ by 0.65 eV or more, the measured difference was typically a third of that, so a ranking of metals is the calculation's, and may not hold in real contacts. The 25 electron barriers that were calculated at 0.6 eV or less, with 1.5 eV or more for holes, were 0.5 eV too low on average. About a fifth of the library was added after this comparison: most of its magnets, ordered alloys and semimetals, every crystal of over 24 atoms, and those with Pr, Nd or a noble gas. Eleven electron barriers with those metals, seven of them Cr's, were then 0.77 eV off, or 0.43 without Cr on BN, which was 2.2 eV too low. Three more were stopped unfinished.", "properties": {"electron barrier": {"bar": "missed, with an error in a change of substrate of 0.63 eV, against a bar of 0.40 and 1.31 for predicting no change", "least_change_taken_as_resolved": "0.65 eV"}, "hole barrier": {"bar": "missed, with an error in a change of substrate of 0.80 eV, against a bar of 0.40 and 1.71 for predicting no change", "least_change_taken_as_resolved": "0.8 eV"}}, "failed": {"a barrier's change between two metals on one substrate": "an error of 0.44 eV, against a bar of 0.40 and 0.38 for predicting no change", "work of separation": "an error in a change of 1.04 J/m², against a bar of 0.45 and 0.54 for predicting no change"}}, "warnings": ["Nothing tests how far the two crystals would react in time, or whether this interface could be grown. Other faces, endings or oxygen contents can give very different values."], "caution": "Some of these results are doubtful; see the notes after them.", "substrate": {"formula": "Ba2MgWO6", "space_group": "Fm-3m", "lattice_lengths_A": [8.076, 8.076, 8.076], "face": "(110)", "cells_in_the_ending": 1, "outer_planes_before_relaxing": "O₂, Ba₂MgWO₂ at 1.4 Å, O₄ at 2.8 Å (the cut goes through a plane of O₄, and leaves it partly filled, with O₂)", "on_the_relaxed_bare_face": "each element's outermost atom lies at a depth of 0.0 Å for O, 1.1 Å for W, 1.3 Å for Ba and 1.6 Å for Mg", "hse06_gap_eV": 4.29, "r2scan_rvv10_gap_without_spin_orbit_coupling_eV": 3.31, "spin_orbit_coupling_included": true, "bare_ionisation_energy_eV": 7.06, "bare_electron_affinity_eV": 2.77}, "film": {"formula": "W", "space_group": "Im-3m", "lattice_lengths_A": [3.159, 3.159, 3.159], "face": "(110)", "cells_in_the_ending": 1, "outer_planes_before_relaxing": "W, W at 2.2 Å", "note": "The lattice lengths are the unstrained crystal's, and the bare levels the strained film's.", "bare_work_function_eV": 4.72}, "fit": "6 cells of W(110) on 1 of Ba₂MgWO₆(110), with [1-1-1] along [1-10], in 46.1 Å² and 106 atoms; the film is strained by +4.4% and +4.4% in the plane and −3.1% along its normal", "values": {"electron_barrier_eV": 0.45, "hole_barrier_eV": 3.84, "work_of_separation_J_per_m2": 1.82, "shortest_distance_across_A": 1.96, "interface_dipole_eV": 1.51}, "standard_errors": {}, "definitions": {"electron_barrier_eV": "The substrate's conduction edge less the Fermi level.", "hole_barrier_eV": "The Fermi level less the substrate's valence edge.", "work_of_separation_J_per_m2": "The energy to part the interface into two relaxed slabs, with the film still strained.", "shortest_distance_across_A": "The shortest distance between an atom of the substrate and one of the film.", "interface_dipole_eV": "How far joining raises the film's levels against the substrate's, from where a common vacuum level puts them."}, "search": ["the learned potential PET-MAD, with D3's dispersion, relaxed 32 placings, and has a work of separation of 1.73 J/m² for this one", "Ba₂MgWO₆ ends, before relaxing and in one cell of its face, in O₂, Ba₂MgWO₂ at 1.4 Å, O₄ at 2.8 Å (the cut goes through a plane of O₄, and leaves it partly filled, with O₂)"], "other_endings": [], "bonding": "shortest distance across 1.96 Å (W–O, the film's atom first); contacts within 1.17 times their covalent radii and 0.7 Å of both atoms' shortest: W–O 4.3 per nm² at 1.96–1.97 Å, W–Ba 8.7 per nm² at 3.43–4.09 Å", "structure": {"cell_A": [[5.71, 0.0, 0.0], [0.0, 8.076, 0.0], [0.0, 0.0, 46.08]], "symbols": "O O Ba Ba Mg W O O O O O O Ba Ba Mg W O O O O O O Ba Ba Mg W O O O O O O Ba Ba Mg W O O O O O O Ba Ba Mg W O O O O O O Ba Ba Mg W O O O O O O Ba Ba Mg W O O O O W W W W W W W W W W W W W W W W W W W W W W W W W W W W W W W W W W W W", "substrate_atoms": 70, "positions_from_the_learned_potential_A": [[4.3, 4.04, 6.86], [1.41, 4.04, 6.86], [2.86, 2.2, 8.15], [2.86, 5.88, 8.15], [5.71, 0.0, 8.44], [5.71, 4.04, 7.96], [5.71, 6.05, 8.11], [5.71, 2.03, 8.11], [1.37, 4.04, 9.52], [4.34, 4.04, 9.52], [1.54, 8.07, 9.59], [4.17, 8.07, 9.59], [0.0, 5.98, 10.96], [0.0, 2.1, 10.96], [2.85, 4.04, 10.98], [2.86, 0.0, 11.02], [2.85, 1.92, 11.0], [2.85, 6.16, 11.0], [4.22, 0.0, 12.36], [1.49, 0.0, 12.36], [4.35, 4.04, 12.48], [1.36, 4.04, 12.48], [2.86, 2.02, 13.85], [2.86, 6.06, 13.85], [0.0, 0.0, 13.85], [0.0, 4.04, 13.85], [0.0, 5.97, 13.85], [0.0, 2.11, 13.85], [1.36, 4.04, 15.21], [4.35, 4.04, 15.21], [1.49, 0.0, 15.34], [4.22, 0.0, 15.34], [0.0, 6.06, 16.7], [0.0, 2.02, 16.7], [2.86, 4.04, 16.7], [2.86, 0.0, 16.7], [2.86, 1.93, 16.7], [2.86, 6.15, 16.7], [4.22, 0.0, 18.07], [1.49, 0.0, 18.07], [4.35, 4.04, 18.19], [1.36, 4.04, 18.19], [2.86, 2.02, 19.56], [2.86, 6.06, 19.56], [0.0, 0.0, 19.56], [0.0, 4.04, 19.56], [0.0, 5.97, 19.56], [0.0, 2.11, 19.56], [1.36, 4.04, 20.92], [4.35, 4.04, 20.92], [1.48, 8.07, 21.13], [4.23, 8.07, 21.13], [0.0, 6.07, 22.37], [0.0, 2.0, 22.38], [2.86, 4.03, 22.37], [2.86, 0.01, 22.47], [2.85, 1.92, 22.45], [2.86, 6.16, 22.47], [4.19, 0.02, 23.9], [1.52, 0.01, 23.89], [4.31, 4.01, 23.86], [1.4, 4.02, 23.86], [2.85, 2.07, 25.37], [2.86, 5.99, 25.29], [0.01, 8.07, 25.23], [5.71, 4.04, 25.14], [5.7, 5.97, 25.13], [0.01, 2.11, 25.24], [1.31, 4.08, 26.56], [4.36, 4.1, 26.54], [0.41, 5.55, 39.22], [1.36, 4.21, 37.15], [0.41, 5.56, 34.98], [1.36, 4.21, 32.82], [0.39, 5.55, 30.63], [1.52, 4.27, 28.47], [1.36, 0.17, 39.22], [2.32, 6.9, 37.15], [1.36, 0.17, 34.98], [2.31, 6.9, 32.83], [1.35, 0.18, 30.66], [2.32, 6.96, 28.58], [2.31, 2.86, 39.22], [3.27, 1.52, 37.15], [2.31, 2.86, 34.98], [3.27, 1.52, 32.83], [2.33, 2.86, 30.67], [3.27, 1.46, 28.63], [3.27, 5.55, 39.22], [4.22, 4.21, 37.15], [3.27, 5.56, 34.98], [4.22, 4.21, 32.81], [3.26, 5.57, 30.67], [4.12, 4.16, 28.46], [4.22, 0.17, 39.22], [5.17, 6.9, 37.15], [4.22, 0.17, 34.98], [5.18, 6.9, 32.83], [4.22, 0.17, 30.66], [5.16, 6.98, 28.55], [5.17, 2.86, 39.22], [0.41, 1.52, 37.15], [5.17, 2.86, 34.98], [0.41, 1.52, 32.82], [5.2, 2.88, 30.62], [0.41, 1.41, 28.55]], "relaxed_positions_A": [[4.3, 4.04, 6.86], [1.41, 4.04, 6.86], [2.86, 2.2, 8.15], [2.86, 5.88, 8.15], [5.71, 0.0, 8.44], [5.71, 4.04, 7.96], [5.71, 6.05, 8.11], [5.71, 2.03, 8.11], [1.37, 4.04, 9.52], [4.34, 4.04, 9.52], [1.54, 8.07, 9.59], [4.17, 8.07, 9.59], [0.0, 5.98, 10.96], [0.0, 2.1, 10.96], [2.85, 4.04, 10.98], [2.86, 0.0, 11.02], [2.85, 1.92, 11.0], [2.85, 6.16, 11.0], [4.22, 0.0, 12.36], [1.49, 0.0, 12.36], [4.35, 4.04, 12.48], [1.36, 4.04, 12.48], [2.86, 2.02, 13.85], [2.86, 6.06, 13.85], [0.0, 0.0, 13.85], [0.0, 4.04, 13.85], [0.0, 5.97, 13.85], [0.0, 2.11, 13.85], [1.36, 4.04, 15.21], [4.35, 4.04, 15.21], [1.49, 0.0, 15.34], [4.22, 0.0, 15.34], [0.0, 6.06, 16.7], [0.0, 2.02, 16.7], [2.86, 4.04, 16.7], [2.86, 0.0, 16.7], [2.86, 1.93, 16.7], [2.86, 6.15, 16.7], [4.22, 0.0, 18.07], [1.49, 0.0, 18.07], [4.35, 4.04, 18.19], [1.36, 4.04, 18.19], [2.86, 2.02, 19.56], [2.86, 6.06, 19.56], [0.0, 0.0, 19.56], [0.0, 4.04, 19.56], [0.0, 5.97, 19.56], [0.0, 2.11, 19.56], [1.36, 4.04, 20.92], [4.35, 4.04, 20.92], [1.48, 8.08, 21.09], [4.22, 8.08, 21.09], [-0.0, 6.07, 22.4], [-0.01, 2.02, 22.41], [2.85, 4.04, 22.4], [2.85, 0.01, 22.45], [2.85, 1.93, 22.41], [2.85, 6.16, 22.42], [4.18, 0.02, 23.85], [1.51, 0.01, 23.85], [4.3, 4.03, 23.86], [1.39, 4.05, 23.86], [2.84, 2.1, 25.33], [2.85, 6.01, 25.32], [-0.01, 8.09, 25.22], [5.7, 4.06, 25.17], [5.69, 6.0, 25.14], [0.0, 2.11, 25.18], [1.33, 4.07, 26.54], [4.34, 4.08, 26.54], [0.44, 5.48, 39.23], [1.4, 4.14, 37.16], [0.44, 5.49, 34.99], [1.39, 4.15, 32.83], [0.42, 5.47, 30.64], [1.49, 4.14, 28.5], [1.4, 0.1, 39.23], [2.35, 6.83, 37.16], [1.4, 0.1, 34.99], [2.34, 6.83, 32.84], [1.38, 0.11, 30.67], [2.33, 6.9, 28.62], [2.35, 2.79, 39.23], [3.3, 1.45, 37.16], [2.35, 2.8, 34.99], [3.3, 1.45, 32.84], [2.37, 2.79, 30.68], [3.33, 1.36, 28.64], [3.3, 5.48, 39.23], [4.25, 4.14, 37.16], [3.3, 5.49, 34.99], [4.25, 4.14, 32.83], [3.28, 5.49, 30.68], [4.17, 4.14, 28.49], [4.25, 0.1, 39.23], [5.2, 6.83, 37.16], [4.25, 0.1, 34.99], [5.2, 6.82, 32.84], [4.27, 0.09, 30.68], [5.17, 6.9, 28.57], [5.2, 2.79, 39.23], [0.45, 1.45, 37.16], [5.2, 2.8, 34.99], [0.45, 1.46, 32.84], [5.23, 2.81, 30.64], [0.47, 1.36, 28.57]], "largest_force_eV_per_A": 0.05}, "notes_on_the_results": {"known_limit": "Against measurements of liquid metals on crystals with a gap, this method's works of separation did worse than predicting no change. They are those of ideal, clean faces, and can be many times the measured ones, above all on diamond, SiC and nitrides. Our DFT code often warns that a k-mesh, which is shifted off Γ, lacks the crystal's symmetry. For 107 bulk crystals with that warning, the HSE06 gaps were within 0.1 eV of VASP's. Its effect on the slabs is untested. ", "warnings": ["Ba₂MgWO₆'s bare levels, and so the dipole, are those of its partly filled plane, and may be far from a real surface's. So may the line-up, where the crystals hardly bond."]}, "run_times": ["structure search with the learned potential PET-MAD and D3 (106 atoms): 202 s on 16 vCPUs (AMD EPYC).", "r²SCAN+rVV10 potentials and edges of a bulk crystal in our DFT code (10 atoms): 14 s on 16 vCPUs (AMD EPYC).", "HSE06 band edges of a bulk crystal in our DFT code (10 atoms): 14 s on 16 vCPUs (AMD EPYC).", "r²SCAN+rVV10 relaxation of a slab in our DFT code, 3 runs (36 to 106 atoms): 29 to 421 s each on 16 vCPUs (Intel Xeon).", "r²SCAN+rVV10 single point of a slab in our DFT code, 3 runs (36 to 106 atoms): 17 to 253 s each on 16 vCPUs (AMD EPYC, Intel Xeon)."]}